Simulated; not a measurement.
{"formula": "La3Ge6N11", "space_group": "P4bm", "property": "Bader charges", "method": {"name": "r²SCAN, with Bader's analysis of the density", "program": "our DFT code", "known_error": "In our tests on over 100 crystals, our DFT code's and VASP's mean charges of an element differed by 0.01 e in the median, and by about 0.3 e at most, in perchlorates, where our DFT code's match a calculation with all the electrons."}, "notes": ["Sites are numbered by element in the order of the structure's list, and are given only where an element's atoms differ by 0.05 e or more.", "A Bader charge is not an oxidation state: in a salt it's usually smaller, and in an alloy it also counts how the atoms share the space.", "Our own script averages the atoms' charges, and gives any maximum of the density on a bond between two like atoms of a non-metal or metalloid to those atoms.", "The remaining notes are on the crystal's structure and ground state.", "The gap in r²SCAN is typically 20 to 30% too narrow, by our tests."], "values": {"mean_charges_e": {"La": 2.03, "Ge": 2.09, "N": -1.69}, "charges_of_unlike_sites_e": {"N1": -1.74, "N2": -1.67, "N3": -1.68, "N4": -1.7}, "mean_basin_volumes_Å3": {"La": 19.8, "Ge": 8.8, "N": 15.6}}, "structure": {"cell": {"a": 10.536, "c": 5.115}, "sites": [["La", "2a", 0, 0, 0], ["La", "4c", 0.1797, 0.6797, 0.0108], ["Ge", "4c", 0.3811, 0.8811, 0.063], ["Ge", "8d", 0.079, 0.2084, 0.547], ["N", "2b", 0.5, 0, 0.1143], ["N", "4c", 0.3487, 0.8487, 0.7108], ["N", "8d", 0.0788, 0.2214, 0.1877], ["N", "8d", 0.0804, 0.8177, 0.678]], "relaxed_in": "r²SCAN", "starting_structure": "a guess, made by putting other elements into another crystal's structure, and relaxing or resizing it with learned potentials"}, "ground_state": {"method": "r²SCAN", "program": "our DFT code", "energy_above_hull_meV_per_atom": 0, "magnetic_order": "none"}, "run_times": {"this_property": ["Our DFT code, r²SCAN single point with Bader charges (40 atoms, 72 k-points): 22 s on 16 vCPUs (AMD EPYC)."]}}